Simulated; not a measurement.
{"series": "Adsorption of the compounds MCl3 on bare anatase TiO₂(101)", "what_changes": "the central atom M", "about": "These values are gathered from the members' own records, and the series may have further members that aren't given here. A pair of members is compared in the methods that have both. The methods disagree on it if two put it in opposite orders, each by more than any stated margin, and it's otherwise too close to tell if one is within that margin. Signs are counted likewise. A percentage is null where the mean size is within the margin. Agreement between methods doesn't show that they're right.", "quantities": [{"quantity": "adsorption energy, in eV", "methods_and_checks": ["Plane-wave PAW DFT, with one adsorbate in a periodic slab's cell. A learned potential proposed the poses, r²SCAN+rVV10 relaxed the best, and the other functionals took its lowest structure, which they relaxed again on metals and left as it was elsewhere, so another form may be lower in them. Each value is for the lowest structure found in which the adsorbate stays whole, counted from the clean slab and the free adsorbate, and is negative for binding. A member that reacted in every start, or in effect in its lowest structure, is missing. Reactions weren't searched for and no barrier was calculated, so a member with no remark on a lower product may be only metastable too. Members can also differ in their cell, as each one's coverage shows, and unlike surfaces in their slab's thickness and in how fully they're ended."], "members": [{"member": "AlCl3", "note": "0.9 per nm²; Al bonded to the surface's O at 1.77 Å; counted from the monomer, though its vapour can be largely dimers; its class is unchecked against measurements", "r²SCAN+rVV10": -2.72, "rev-vdW-DF2": -2.36, "RPBE-D3": -2.27, "HSE06-D3": -2.86, "ωB97M-V": -2.73}, {"member": "PCl3", "note": "0.9 per nm²; Cl bonded to the surface's Ti at 2.95 Å; the search also met a lower product of a reaction, at -1.89 eV in r²SCAN+rVV10; its class is unchecked against measurements", "r²SCAN+rVV10": -0.73, "rev-vdW-DF2": -0.59, "RPBE-D3": -0.54, "HSE06-D3": -0.83, "ωB97M-V": -0.77}, {"member": "GaCl3", "note": "0.9 per nm²; Ga bonded to the surface's O at 1.87 Å; counted from the monomer, though its vapour can be largely dimers; its class is unchecked against measurements", "r²SCAN+rVV10": -2.23, "rev-vdW-DF2": -1.84, "RPBE-D3": -1.76, "HSE06-D3": -2.33, "ωB97M-V": -2.22}, {"member": "InCl3", "note": "0.9 per nm²; In bonded to the surface's O at 2.09 Å; counted from the monomer, though its vapour can be largely dimers; its class is unchecked against measurements", "r²SCAN+rVV10": -2.26, "rev-vdW-DF2": -1.84, "RPBE-D3": -1.75, "HSE06-D3": -2.38, "ωB97M-V": -2.26}], "agreement": {"margin": 0.05, "all methods": {"on_each_member's_sign": {"agree": 4, "disagree": 0}, "on_each_pair's_order": {"agree": 5, "disagree": 0, "too_close_to_tell": 1}}, "rev-vdW-DF2 against r²SCAN+rVV10": {"on_each_member's_sign": {"agree": 4, "disagree": 0}, "on_each_pair's_order": {"agree": 5, "disagree": 0, "too_close_to_tell": 1}, "mean_difference": 0.328, "mean_absolute_difference_as_percent_of_the_mean_size": 16.5, "mean_absolute_difference_in_changes_between_members_as_percent_of_their_mean_size": 14.5}, "RPBE-D3 against r²SCAN+rVV10": {"on_each_member's_sign": {"agree": 4, "disagree": 0}, "on_each_pair's_order": {"agree": 5, "disagree": 0, "too_close_to_tell": 1}, "mean_difference": 0.405, "mean_absolute_difference_as_percent_of_the_mean_size": 20.4, "mean_absolute_difference_in_changes_between_members_as_percent_of_their_mean_size": 16.3}, "HSE06-D3 against r²SCAN+rVV10": {"on_each_member's_sign": {"agree": 4, "disagree": 0}, "on_each_pair's_order": {"agree": 5, "disagree": 0, "too_close_to_tell": 1}, "mean_difference": -0.115, "mean_absolute_difference_as_percent_of_the_mean_size": 5.8, "mean_absolute_difference_in_changes_between_members_as_percent_of_their_mean_size": 2.3}, "ωB97M-V against r²SCAN+rVV10": {"on_each_member's_sign": {"agree": 4, "disagree": 0}, "on_each_pair's_order": {"agree": 5, "disagree": 0, "too_close_to_tell": 1}, "mean_difference": -0.01, "mean_absolute_difference_as_percent_of_the_mean_size": 0.8, "mean_absolute_difference_in_changes_between_members_as_percent_of_their_mean_size": 2.7}}}]}